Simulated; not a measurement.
{"property": "migration barrier, by several methods", "host": "AlAs", "host_structure": "zinc-blende", "defect": "interstitial B", "charge": 1, "unpaired_electrons": 0, "definition": "The highest point of the lowest path that was found on which the guest can travel without end in at least one direction, counted from the defect's lowest form (a form is a relaxed local minimum), at a fixed charge and spin. As for diffusion in equilibrium, the path needn't pass through that form, though a guest that starts there has to get out of it first. The guest may take a host atom's site while that atom stays beside it (within 3.3 Å for the lowest form, unless the path has a lower one, and about 4.7 Å on the way, or 0.3 Å more in the larger cell). It leaves out the energy to form the defect, and any trapping at others. That path is r²SCAN's, for travel in all three dimensions. A rough first look in r²SCAN tried the charges +3, +1 and −1. This one was taken as the lowest of those over part of the gap. It needn't be the stable one at a given Fermi level.", "in_every_method": "The structures are r²SCAN's, in fixed supercells on the host's r²SCAN lattice, and the other methods' values are at those. A method shares the doubts of those that it builds on. There is no zero-point, thermal or spin–orbit term, and the two functionals have no added dispersion term. The values are for supercells with no spin polarisation, and a state with opposite moments on two parts of the defect can be lower. A charged cell has a uniform background, and no correction, which would nearly cancel in a barrier.", "check_against_measurements": "The measured barriers were of guests and vacancies, mostly in silicon, all under 2.1 eV, and none of a halogen. RPA+ and CCSD(T) came no nearer than r²SCAN. The search can miss a lower form or path, which no later method would mend, and a measured barrier can include trapping or be along a harder direction.", "methods": [{"method": "r²SCAN", "program": "dft", "how": "Plane-wave PAW DFT, on the host's r²SCAN lattice, with the supercell fixed and all atoms free. Forms were relaxed from many starts and joined by climbing-image elastic bands, in r²SCAN at 420 eV, in 64 sites with 2×2×2 k-points. The search then went on from its low forms and hops in 216 sites with one mean-value k-point. In all it took 84 relaxations and 59 bands in r²SCAN. r²SCAN's barrier is from single points on the deciding structures, at 520 eV with 2×2×2 k-points. Those runs were made earlier, and aren't among the times below.", "known_error": "It missed 20 measured barriers in covalent semiconductors by 0.11 eV on average (at worst 0.75 too low).", "barrier_eV": 0.33}, {"method": "HSE06", "program": "dft", "how": "r²SCAN's value, plus the change from r²SCAN to HSE06 in self-consistent single points, in 64 sites at 520 eV with 2×2×2 k-points.", "known_error": "It missed 20 measured barriers in covalent semiconductors by 0.14 eV on average (at worst 0.76 too low).", "barrier_eV": 0.39}, {"method": "RPA+ on r²SCAN's orbitals", "program": "dft", "how": "r²SCAN's value, plus the change from r²SCAN to exact exchange with random-phase correlation and a local short-range correction, evaluated once on r²SCAN's orbitals. That is for the whole cell of 64 sites at 500 eV, without the cores' correlation, at the one k-point (½, ½, 0).", "known_error": "It missed 19 measured barriers in covalent semiconductors by 0.11 eV on average (at worst 0.78 too low). Another k-point moved its change by up to 0.24 eV in a test with a small gap, and by 0.03 or less in four others.", "barrier_eV": 0.42, "each_run_with_its_scf": ["13.9 minutes on 32 vCPUs, with 19 GiB", "17.5 minutes on 32 vCPUs, with 19 GiB"]}, {"method": "RPA+ on HSE06's orbitals", "program": "dft", "how": "HSE06's value, plus the change from HSE06 to exact exchange with random-phase correlation and a local short-range correction, evaluated once on HSE06's orbitals. That is for the whole cell of 64 sites at 500 eV, without the cores' correlation, at the one k-point (½, ½, 0).", "known_error": "It missed 20 measured barriers in covalent semiconductors by 0.11 eV on average (at worst 0.77 too low). Other k-points moved its change by up to 0.05 eV in five hops in Si and Ge.", "barrier_eV": 0.43, "each_run_with_its_scf": ["18.8 minutes on 32 vCPUs, with 25 GiB", "20.2 minutes on 32 vCPUs, with 25 GiB"]}, {"method": "CCSD(T) embedded in RPA+", "program": "dft", "how": "The value in RPA+ on HSE06's orbitals, plus the change when coupled cluster with singles, doubles and perturbative triples replaces it for 20 electrons on and around 1 B, 1 As and 4 Al, in the same cell and at the same k-point. It keeps about 8 to 11 virtual natural orbitals for each occupied one, with an MP2 correction for more. The rest of the crystal stays in RPA+.", "known_error": "It missed 20 measured barriers in covalent semiconductors by 0.11 eV on average (at worst 0.73 too low). A larger region or more virtual orbitals moved it by up to 0.03 eV in five simple closed-shell hops.", "barrier_eV": 0.37, "each_run_with_its_scf_and_rpa": ["38.4 minutes on 32 vCPUs, with 27 GiB", "33.0 minutes on 32 vCPUs, with 27 GiB"]}], "warnings_in_those_runs": {"correlation_precision": "With these settings, the correlated method runs partly below double precision."}, "structures": {"about": "r²SCAN's places in the smaller cell, in Å, of the atoms near the change, at the minimum and then at the saddle, where like atoms are paired by nearness. The saddle needn't lie beside the minimum, so the arrows needn't show a single hop, and an atom's periodic image may be nearer to the guest than the place that is shown. A star marks CCSD(T)'s region.", "unit_cell_ang": [[5.678, 0.0, 0.0], [0.0, 5.678, 0.0], [0.0, 0.0, 5.678]], "supercell_ang": [[0.0, -11.356, 0.0], [-11.356, 0.0, 0.0], [0.0, 0.0, -11.356]], "atoms": ["B* 0.00 0.00 0.00 → 1.35 0.52 0.52", "As* -1.07 1.06 1.06 → -0.66 0.52 0.52", "Al* 1.17 -1.17 -1.17 → 1.06 -1.03 -1.02", "Al* 0.98 2.10 2.10 → 1.06 2.07 2.07", "Al* -2.11 -0.99 2.11 → -2.01 -0.97 2.02", "Al* -2.11 2.11 -0.99 → -2.01 2.02 -0.97", "Al 3.74 -0.90 1.93 → 3.69 -0.87 1.92", "Al 3.74 1.93 -0.90 → 3.69 1.91 -0.87", "As 2.39 -2.40 0.53 → 2.34 -2.40 0.54", "As 2.31 0.51 3.36 → 2.34 0.50 3.45", "As 2.39 0.53 -2.40 → 2.34 0.54 -2.40", "As 2.31 3.36 0.51 → 2.34 3.45 0.51"]}, "run_times": ["r²SCAN single point, in the DFT code, 2 runs (65 atoms): 23 to 26 s each on 16 vCPUs (AMD EPYC).", "HSE06 single point, in the DFT code, 2 runs (65 atoms): 129 to 132 s each on 16 vCPUs (AMD EPYC).", "RPA+ single point on r²SCAN's orbitals, in the DFT code, 2 runs (65 atoms): 836 to 1,052 s each on 32 vCPUs (AMD EPYC).", "RPA+ single point on HSE06's orbitals, in the DFT code, 2 runs (65 atoms): 1,130 to 1,212 s each on 32 vCPUs (AMD EPYC).", "CCSD(T) within RPA+ single point on HSE06's orbitals, in the DFT code, 2 runs (65 atoms): 1,980 to 2,302 s each on 32 vCPUs (AMD EPYC)."]}